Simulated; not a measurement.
{"material": "Pnma LaYO₃(100) on R32 Ga₇Te₁₀(01-12)", "family": "junctions of semiconductors and insulators", "design": {"substrate": "Ga7Te10", "film": "LaYO3", "fit": 1}, "method": "One abrupt interface between two stoichiometric slabs in vacuum, at 0 K, with the film strained to the substrate. Indices are on the axes of each space group's standard setting. Each crystal was relaxed beforehand in r²SCAN+rVV10 in VASP. The learned potential PET-MAD ranked its faces and endings, and with D3 chose the arrangement, and but for magnetic metals and some other magnets set the film's thinning and inner displacements and each slab's far face, which DFT holds as they are. r²SCAN+rVV10 in our DFT code (PAW, 480 eV, dipole correction) relaxed up to 6 Å on each side of the interface, and the same atoms of each slab alone, for up to three pairs of endings. The values are those of the pair with the highest work of separation less the cost of its two cuts, which is the potential's less what the bare slabs gain in DFT. Band edges are those of the unstrained bulk crystals in HSE06, plus any spin–orbit shift from r²SCAN in VASP, lined up by the atoms' potentials in each slab's middle, and followed to the interface along any field there.", "check_against_measurements": {"summary": "The valence offsets were compared with published measurements on 103 pairs, whatever face was measured, and the conduction offsets on 40, many of them derived from measured gaps. They were 0.91 and 0.93 eV off (root mean square). Half of the valence offsets were within 0.38 eV, but 19 missed by over 1 eV, and the worst by 3.9 eV. Sorted afterwards, those with a face that is said to be made neutral by a partly filled plane, or with a warning of a field, did no better than predicting no change, and those with a gap of over 6 eV were about 1.2 eV off. The work and the dipole are unchecked. About a fifth of the library was added after this comparison: most of its magnets, ordered alloys and semimetals, every crystal of over 24 atoms, and those with Pr, Nd or a noble gas.", "properties": {"valence offset": {"bar": "missed, with a mean error in a change of 0.92 eV, against a bar of 0.35 and 1.76 for predicting no change", "least_change_taken_as_resolved": "0.95 eV"}, "conduction offset": {"bar": "missed, with a mean error in a change of 0.70 eV, against a bar of 0.35 and 1.42 for predicting no change", "least_change_taken_as_resolved": "0.95 eV"}}}, "warnings": ["Only those faces of Ga₇Te₁₀ that have small cells were tried, so it may have one of lower energy.", "Nothing tests how far the two crystals would react in time, or whether this interface could be grown. Other faces, endings or oxygen contents can give very different values."], "caution": "Some of these results are doubtful; see the notes after them.", "substrate": {"formula": "Ga7Te10", "space_group": "R32", "lattice_lengths_A": [14.383, 14.383, 17.891], "face": "(01-12)", "cells_in_the_ending": 1, "outer_planes_before_relaxing": "Te, Ga₂Te at 0.7 Å, GaTe at 1.1 Å, Te₂ at 1.6 Å (the cut goes through a plane of Te₂, and leaves it partly filled, with Te)", "on_the_relaxed_bare_face": "each element's outermost atom lies at a depth of 0.0 Å for Te and 1.3 Å for Ga", "hse06_gap_eV": 1.49, "r2scan_rvv10_gap_without_spin_orbit_coupling_eV": 1.15, "spin_orbit_coupling_included": true, "bare_ionisation_energy_eV": 5.57, "bare_electron_affinity_eV": 4.08}, "film": {"formula": "LaYO3", "space_group": "Pnma", "lattice_lengths_A": [6.075, 8.487, 5.868], "face": "(100)", "cells_in_the_ending": 1, "outer_planes_before_relaxing": "O₂, LaO at 0.8 Å, Y₂ at 1.2 Å, LaO at 1.5 Å", "on_the_relaxed_bare_face": "each element's outermost atom lies at a depth of 0.0 Å for O, 0.7 Å for La and 0.9 Å for Y", "note": "The lattice lengths are the unstrained crystal's, and the bare levels the strained film's.", "hse06_gap_eV": 6.36, "r2scan_rvv10_gap_without_spin_orbit_coupling_eV": 4.99, "spin_orbit_coupling_included": true, "bare_ionisation_energy_eV": 6.6, "bare_electron_affinity_eV": 0.25}, "fit": "3 cells of LaYO₃(100) on 1 of Ga₇Te₁₀(01-12), with [01-1] along [01-1-1], in 147.0 Å² and 316 atoms; the film is strained by +0.3% and −1.8% in the plane and +0.6% along its normal", "values": {"valence_offset_eV": -1.66, "conduction_offset_eV": 3.21, "work_of_separation_J_per_m2": 0.79, "shortest_distance_across_A": 1.83, "interface_dipole_eV": -0.62, "alignment": "straddling (type I), with the lower conduction edge in Ga₇Te₁₀ and the higher valence edge in Ga₇Te₁₀"}, "standard_errors": {}, "definitions": {"valence_offset_eV": "The film's valence edge less the substrate's.", "conduction_offset_eV": "The film's conduction edge less the substrate's.", "work_of_separation_J_per_m2": "The energy to part the interface into two relaxed slabs, with the film still strained.", "shortest_distance_across_A": "The shortest distance between an atom of the substrate and one of the film.", "interface_dipole_eV": "How far joining raises the film's levels against the substrate's, from where a common vacuum level puts them."}, "search": ["the learned potential PET-MAD, with D3's dispersion, relaxed 32 placings, and has a work of separation of 0.84 J/m² for this one", "Ga₇Te₁₀ ends, before relaxing and in one cell of its face, in Te, Ga₂Te at 0.7 Å, GaTe at 1.1 Å, Te₂ at 1.6 Å (the cut goes through a plane of Te₂, and leaves it partly filled, with Te)", "LaYO₃ ends, before relaxing and in one cell of its face, in O₂, LaO at 0.8 Å, Y₂ at 1.2 Å, LaO at 1.5 Å"], "other_endings": [], "bonding": "shortest distance across 1.83 Å (O–Ga, the film's atom first); contacts within 1.17 times their covalent radii and 0.7 Å of both atoms' shortest: O–Ga 1.4 per nm² at 1.83–1.84 Å, La–Te 2.0 per nm² at 3.31–3.63 Å, Y–Te 2.0 per nm² at 3.33–3.61 Å, Y–Ga 0.7 per nm² at 3.39 Å", "structure": {"cell_A": [[10.224, 0.0, 0.0], [0.0, 14.383, 0.0], [0.0, 0.0, 60.48]], "symbols": "Te Ga Ga Te Ga Te Te Te Te Ga Te Te Te Ga Te Ga Ga Ga Ga Te Ga Te Te Te Ga Te Te Te Te Ga Te Ga Ga Te Te Ga Ga Te Ga Te Te Te Te Ga Te Te Te Ga Te Ga Ga Ga Ga Te Ga Te Te Te Ga Te Te Te Te Ga Te Ga Ga Te Te Ga Ga Te Ga Te Te Te Te Ga Te Te Te Ga Te Ga Ga Ga Ga Te Ga Te Te Te Ga Te Te Te Te Ga Te Ga Ga Te Te Ga Ga Te Ga Te Te Te Te Ga Te Te Te Ga Te Ga Ga Ga Ga Te Ga Te Te Te Ga Te Te Te Te Ga Te Ga Ga Te O O O La Y Y La O O O O O O La Y Y La O O O O O O La Y Y La O O O O O O La Y Y La O O O O O O La Y Y La O O O O O O La Y Y La O O O O O O La Y Y La O O O O O O La Y Y La O O O O O O La Y Y La O O O O O O La Y Y La O O O O O O La Y Y La O O O O O O La Y Y La O O O O O O La Y Y La O O O O O O La Y Y La O O O O O O La Y Y La O O O O O O La Y Y La O O O O O O La Y Y La O O O O O O La Y Y La O O O", "substrate_atoms": 136, "positions_from_the_learned_potential_A": [[0.3, 5.99, 6.59], [9.06, 10.29, 7.7], [4.65, 3.67, 7.49], [7.86, 12.61, 7.42], [9.47, 0.11, 8.28], [7.32, 8.45, 7.82], [8.71, 2.45, 7.84], [4.73, 0.68, 8.2], [1.29, 10.12, 8.09], [1.19, 7.51, 8.35], [3.77, 7.21, 8.93], [2.02, 3.57, 9.06], [4.52, 11.44, 9.56], [6.68, 1.88, 9.41], [1.13, 13.74, 9.87], [6.94, 12.2, 9.97], [2.99, 1.35, 10.05], [8.12, 8.37, 10.28], [3.73, 4.99, 10.41], [10.02, 6.6, 10.54], [4.26, 9.13, 10.69], [6.25, 4.32, 10.24], [8.83, 10.8, 11.22], [7.22, 0.08, 11.34], [9.83, 0.29, 11.88], [9.84, 2.92, 11.93], [6.19, 7.91, 12.05], [2.18, 9.57, 12.33], [3.7, 1.23, 12.56], [1.04, 7.19, 12.8], [3.05, 5.44, 12.95], [7.16, 10.14, 13.18], [1.98, 3.02, 13.19], [0.32, 13.11, 13.8], [5.43, 11.93, 13.8], [8.88, 3.02, 14.41], [3.7, 10.14, 14.42], [7.81, 5.44, 14.64], [9.82, 7.19, 14.8], [7.16, 1.23, 15.04], [8.68, 9.57, 15.27], [4.67, 7.91, 15.55], [1.01, 2.89, 15.67], [1.06, 0.24, 15.75], [3.67, 0.0, 16.25], [2.02, 10.77, 16.4], [4.48, 4.23, 16.79], [6.59, 9.16, 16.88], [0.92, 6.57, 17.04], [6.93, 4.98, 17.13], [2.8, 8.41, 17.39], [7.96, 1.22, 17.48], [3.83, 12.18, 17.74], [9.83, 13.76, 17.82], [4.17, 1.97, 17.98], [6.27, 11.42, 18.08], [8.73, 3.58, 18.47], [7.08, 7.19, 18.62], [9.69, 7.43, 19.11], [9.75, 10.08, 19.2], [6.09, 0.72, 19.32], [2.08, 2.37, 19.59], [3.6, 8.42, 19.82], [0.93, 0.0, 20.06], [2.95, 12.63, 20.22], [7.05, 2.95, 20.44], [1.88, 10.21, 20.45], [0.21, 5.92, 21.07], [5.32, 4.74, 21.07], [8.77, 10.21, 21.68], [3.6, 2.95, 21.69], [7.7, 12.63, 21.91], [9.72, 0.0, 22.07], [7.05, 8.42, 22.31], [8.57, 2.37, 22.54], [4.56, 0.72, 22.81], [0.9, 10.08, 22.93], [0.96, 7.43, 23.02], [3.57, 7.19, 23.51], [1.92, 3.58, 23.66], [4.37, 11.42, 24.05], [6.48, 1.97, 24.15], [0.82, 13.76, 24.31], [6.82, 12.18, 24.39], [2.69, 1.22, 24.66], [7.85, 8.41, 24.74], [3.72, 4.98, 25.0], [9.72, 6.57, 25.09], [4.06, 9.16, 25.25], [6.17, 4.23, 25.34], [8.62, 10.77, 25.73], [6.98, 0.0, 25.88], [9.59, 0.24, 26.38], [9.64, 2.89, 26.46], [5.98, 7.91, 26.58], [1.97, 9.57, 26.86], [3.49, 1.23, 27.09], [0.83, 7.19, 27.33], [2.84, 5.44, 27.49], [6.94, 10.14, 27.71], [1.77, 3.02, 27.72], [0.11, 13.11, 28.33], [5.22, 11.93, 28.33], [8.66, 3.02, 28.94], [3.49, 10.14, 28.95], [7.59, 5.44, 29.18], [9.61, 7.19, 29.33], [6.95, 1.23, 29.57], [8.47, 9.57, 29.8], [4.41, 7.9, 30.08], [0.8, 2.91, 30.19], [0.76, 0.25, 30.31], [3.39, 14.31, 30.51], [1.79, 10.8, 30.92], [4.39, 4.19, 31.18], [6.31, 9.19, 31.38], [0.72, 6.58, 31.66], [6.84, 4.86, 31.72], [2.57, 8.49, 31.94], [7.84, 1.39, 32.01], [3.66, 12.25, 32.15], [9.61, 13.87, 32.43], [4.0, 1.84, 32.18], [6.07, 11.44, 32.59], [8.58, 3.61, 33.13], [6.76, 7.19, 33.15], [9.23, 7.81, 33.12], [9.47, 9.86, 34.58], [5.87, 0.46, 33.52], [2.22, 2.39, 34.06], [3.4, 8.47, 34.36], [0.49, 0.36, 34.79], [2.57, 12.85, 34.51], [4.76, 2.17, 35.1], [1.84, 10.39, 35.06], [5.05, 4.72, 35.31], [6.68, 10.78, 53.89], [9.87, 8.54, 53.89], [9.92, 11.99, 53.46], [7.86, 1.89, 53.25], [0.84, 10.16, 53.01], [7.81, 12.44, 53.01], [7.79, 8.98, 52.91], [5.76, 13.31, 52.8], [8.31, 14.35, 51.85], [5.89, 1.68, 51.85], [7.64, 11.45, 51.13], [10.18, 9.67, 51.13], [0.56, 13.19, 50.45], [6.2, 13.93, 50.37], [2.69, 12.62, 50.04], [9.52, 0.62, 50.04], [9.49, 11.37, 49.66], [4.85, 12.04, 49.72], [8.01, 13.9, 48.83], [5.54, 1.23, 48.83], [7.25, 10.82, 48.15], [9.72, 9.1, 48.14], [9.98, 12.08, 47.33], [7.77, 1.77, 47.27], [1.01, 10.24, 46.96], [7.83, 12.64, 46.96], [7.88, 9.11, 46.65], [5.67, 13.2, 46.58], [8.41, 0.07, 45.77], [5.94, 1.79, 45.77], [7.64, 11.38, 45.09], [10.11, 9.66, 45.09], [0.56, 13.2, 44.27], [6.17, 13.91, 44.21], [2.71, 12.64, 43.9], [9.53, 0.65, 43.9], [9.48, 11.36, 43.59], [4.87, 12.08, 43.53], [8.01, 13.9, 42.71], [5.54, 1.23, 42.72], [7.25, 10.82, 42.03], [9.72, 9.1, 42.03], [9.96, 12.04, 41.19], [7.8, 1.77, 41.13], [1.01, 10.22, 40.82], [7.81, 12.62, 40.85], [7.93, 9.11, 40.48], [5.67, 13.19, 40.42], [8.53, 0.05, 39.74], [5.96, 1.72, 39.64], [7.61, 11.28, 39.04], [10.07, 9.61, 39.0], [0.61, 13.2, 38.11], [6.08, 13.86, 38.01], [2.74, 12.46, 37.83], [9.36, 0.55, 37.75], [9.45, 11.46, 37.62], [4.86, 12.04, 37.51], [8.07, 13.32, 37.02], [4.93, 1.33, 36.74], [3.27, 5.99, 53.89], [6.46, 3.75, 53.89], [6.51, 7.2, 53.46], [4.45, 11.48, 53.25], [7.65, 5.37, 53.01], [4.41, 7.65, 53.01], [4.38, 4.19, 52.91], [2.35, 8.52, 52.8], [4.91, 9.56, 51.85], [2.48, 11.27, 51.85], [4.23, 6.66, 51.13], [6.78, 4.87, 51.13], [7.37, 8.39, 50.45], [2.79, 9.14, 50.37], [9.51, 7.82, 50.04], [6.12, 10.21, 50.04], [6.08, 6.57, 49.66], [1.44, 7.25, 49.72], [4.6, 9.1, 48.83], [2.13, 10.82, 48.83], [3.85, 6.02, 48.15], [6.31, 4.3, 48.14], [6.57, 7.28, 47.33], [4.37, 11.36, 47.27], [7.83, 5.45, 46.96], [4.42, 7.84, 46.96], [4.47, 4.32, 46.65], [2.26, 8.4, 46.58], [5.0, 9.66, 45.77], [2.53, 11.38, 45.77], [4.23, 6.58, 45.09], [6.7, 4.86, 45.09], [7.38, 8.4, 44.27], [2.77, 9.11, 44.21], [9.53, 7.84, 43.9], [6.12, 10.24, 43.9], [6.07, 6.57, 43.59], [1.46, 7.28, 43.53], [4.6, 9.1, 42.71], [2.13, 10.82, 42.72], [3.85, 6.02, 42.03], [6.31, 4.3, 42.03], [6.57, 7.26, 41.19], [4.37, 11.37, 41.17], [7.82, 5.42, 40.82], [4.44, 7.81, 40.86], [4.41, 4.33, 40.54], [2.3, 8.4, 40.49], [5.07, 9.65, 39.72], [2.54, 11.42, 39.7], [4.17, 6.54, 38.96], [6.58, 4.79, 39.02], [7.51, 8.58, 38.07], [2.81, 8.8, 38.11], [9.56, 7.72, 37.76], [5.98, 10.2, 37.85], [6.21, 6.71, 37.56], [1.44, 7.11, 37.56], [4.8, 8.59, 37.0], [1.72, 10.62, 36.9], [10.09, 1.19, 53.89], [3.05, 13.34, 53.89], [3.11, 2.4, 53.46], [1.04, 6.68, 53.25], [4.24, 0.57, 53.01], [1.0, 2.85, 53.01], [0.98, 13.78, 52.91], [9.16, 3.72, 52.8], [1.5, 4.77, 51.85], [9.3, 6.47, 51.85], [0.82, 1.86, 51.13], [3.37, 0.08, 51.13], [3.96, 3.6, 50.45], [9.61, 4.34, 50.37], [6.1, 3.03, 50.04], [2.71, 5.41, 50.04], [2.67, 1.78, 49.66], [8.26, 2.45, 49.72], [1.19, 4.31, 48.83], [8.95, 6.03, 48.83], [0.44, 1.23, 48.15], [2.9, 13.89, 48.14], [3.16, 2.49, 47.33], [0.96, 6.57, 47.27], [4.42, 0.65, 46.96], [1.01, 3.05, 46.96], [1.06, 13.91, 46.65], [9.08, 3.61, 46.58], [1.59, 4.86, 45.77], [9.35, 6.58, 45.77], [0.82, 1.79, 45.09], [3.29, 0.07, 45.09], [3.97, 3.61, 44.27], [9.58, 4.32, 44.21], [6.12, 3.05, 43.9], [2.72, 5.44, 43.9], [2.66, 1.78, 43.59], [8.28, 2.49, 43.53], [1.19, 4.31, 42.71], [8.95, 6.03, 42.72], [0.44, 1.23, 42.03], [2.9, 13.89, 42.03], [3.13, 2.43, 41.24], [0.96, 6.57, 41.14], [4.39, 0.63, 40.81], [1.0, 3.04, 40.81], [1.04, 13.92, 40.49], [9.09, 3.62, 40.4], [1.76, 4.88, 39.77], [9.3, 6.74, 39.72], [0.75, 1.61, 39.03], [3.26, 14.35, 38.93], [3.88, 3.47, 38.37], [9.44, 4.22, 37.9], [6.06, 3.0, 37.87], [2.65, 5.28, 37.75], [2.54, 1.83, 37.55], [8.14, 2.37, 37.5], [1.27, 3.76, 37.03], [8.46, 6.04, 36.96]], "relaxed_positions_A": [[0.3, 5.99, 6.59], [9.06, 10.29, 7.7], [4.65, 3.67, 7.49], [7.86, 12.61, 7.42], [9.47, 0.11, 8.28], [7.32, 8.45, 7.82], [8.71, 2.45, 7.84], [4.73, 0.68, 8.2], [1.29, 10.12, 8.09], [1.19, 7.51, 8.35], [3.77, 7.21, 8.93], [2.02, 3.57, 9.06], [4.52, 11.44, 9.56], [6.68, 1.88, 9.41], [1.13, 13.74, 9.87], [6.94, 12.2, 9.97], [2.99, 1.35, 10.05], [8.12, 8.37, 10.28], [3.73, 4.99, 10.41], [10.02, 6.6, 10.54], [4.26, 9.13, 10.69], [6.25, 4.32, 10.24], [8.83, 10.8, 11.22], [7.22, 0.08, 11.34], [9.83, 0.29, 11.88], [9.84, 2.92, 11.93], [6.19, 7.91, 12.05], [2.18, 9.57, 12.33], [3.7, 1.23, 12.56], [1.04, 7.19, 12.8], [3.05, 5.44, 12.95], [7.16, 10.14, 13.18], [1.98, 3.02, 13.19], [0.32, 13.11, 13.8], [5.43, 11.93, 13.8], [8.88, 3.02, 14.41], [3.7, 10.14, 14.42], [7.81, 5.44, 14.64], [9.82, 7.19, 14.8], [7.16, 1.23, 15.04], [8.68, 9.57, 15.27], [4.67, 7.91, 15.55], [1.01, 2.89, 15.67], [1.06, 0.24, 15.75], [3.67, 0.0, 16.25], [2.02, 10.77, 16.4], [4.48, 4.23, 16.79], [6.59, 9.16, 16.88], [0.92, 6.57, 17.04], [6.93, 4.98, 17.13], [2.8, 8.41, 17.39], [7.96, 1.22, 17.48], [3.83, 12.18, 17.74], [9.83, 13.76, 17.82], [4.17, 1.97, 17.98], [6.27, 11.42, 18.08], [8.73, 3.58, 18.47], [7.08, 7.19, 18.62], [9.69, 7.43, 19.11], [9.75, 10.08, 19.2], [6.09, 0.72, 19.32], [2.08, 2.37, 19.59], [3.6, 8.42, 19.82], [0.93, 0.0, 20.06], [2.95, 12.63, 20.22], [7.05, 2.95, 20.44], [1.88, 10.21, 20.45], [0.21, 5.92, 21.07], [5.32, 4.74, 21.07], [8.77, 10.21, 21.68], [3.6, 2.95, 21.69], [7.7, 12.63, 21.91], [9.72, 0.0, 22.07], [7.05, 8.42, 22.31], [8.57, 2.37, 22.54], [4.56, 0.72, 22.81], [0.9, 10.08, 22.93], [0.96, 7.43, 23.02], [3.57, 7.19, 23.51], [1.92, 3.58, 23.66], [4.37, 11.42, 24.05], [6.48, 1.97, 24.15], [0.82, 13.76, 24.31], [6.82, 12.18, 24.39], [2.69, 1.22, 24.66], [7.85, 8.41, 24.74], [3.72, 4.98, 25.0], [9.72, 6.57, 25.09], [4.06, 9.16, 25.25], [6.17, 4.23, 25.34], [8.62, 10.77, 25.73], [6.98, 0.0, 25.88], [9.59, 0.24, 26.38], [9.64, 2.89, 26.46], [5.98, 7.91, 26.58], [1.97, 9.57, 26.86], [3.49, 1.23, 27.09], [0.83, 7.19, 27.33], [2.84, 5.44, 27.49], [6.94, 10.14, 27.71], [1.77, 3.02, 27.72], [0.11, 13.11, 28.33], [5.22, 11.93, 28.33], [8.66, 3.02, 28.94], [3.49, 10.14, 28.95], [7.59, 5.44, 29.18], [9.61, 7.19, 29.33], [6.95, 1.23, 29.57], [8.47, 9.57, 29.8], [4.41, 7.9, 30.07], [0.8, 2.91, 30.19], [0.8, 0.26, 30.31], [3.42, 14.3, 30.5], [1.79, 10.79, 30.91], [4.5, 4.07, 31.12], [6.33, 9.14, 31.39], [0.73, 6.61, 31.64], [6.89, 4.87, 31.74], [2.6, 8.5, 31.97], [7.87, 1.35, 32.02], [3.64, 12.22, 32.14], [9.64, 13.82, 32.38], [4.0, 1.78, 32.24], [6.05, 11.39, 32.58], [8.67, 3.57, 33.06], [6.83, 7.18, 33.17], [9.3, 7.86, 33.15], [9.52, 10.01, 34.44], [5.91, 0.47, 33.56], [2.24, 2.39, 34.09], [3.42, 8.46, 34.38], [0.56, 0.28, 34.75], [2.67, 12.86, 34.51], [4.79, 2.18, 35.17], [1.87, 10.4, 35.09], [5.1, 4.71, 35.26], [6.66, 10.77, 53.94], [9.85, 8.53, 53.94], [9.9, 11.98, 53.52], [7.84, 1.88, 53.3], [0.81, 10.15, 53.06], [7.79, 12.43, 53.06], [7.77, 8.97, 52.96], [5.73, 13.3, 52.86], [8.29, 14.34, 51.91], [5.87, 1.67, 51.91], [7.61, 11.44, 51.18], [10.16, 9.65, 51.18], [0.53, 13.18, 50.5], [6.17, 13.92, 50.42], [2.67, 12.61, 50.09], [9.5, 0.61, 50.1], [9.46, 11.36, 49.72], [4.83, 12.03, 49.77], [7.99, 13.88, 48.88], [5.52, 1.22, 48.89], [7.23, 10.81, 48.2], [9.69, 9.09, 48.2], [9.96, 12.07, 47.39], [7.75, 1.76, 47.33], [0.99, 10.23, 47.01], [7.8, 12.62, 47.01], [7.86, 9.1, 46.7], [5.65, 13.19, 46.64], [8.39, 0.06, 45.83], [5.92, 1.78, 45.83], [7.62, 11.37, 45.15], [10.08, 9.65, 45.14], [0.54, 13.18, 44.33], [6.15, 13.9, 44.27], [2.69, 12.62, 43.96], [9.51, 0.64, 43.96], [9.46, 11.35, 43.64], [4.85, 12.06, 43.58], [7.99, 13.88, 42.77], [5.52, 1.22, 42.77], [7.23, 10.81, 42.09], [9.69, 9.09, 42.09], [9.94, 12.03, 41.19], [7.77, 1.77, 41.2], [0.99, 10.2, 40.89], [7.78, 12.61, 40.91], [7.9, 9.11, 40.53], [5.65, 13.18, 40.5], [8.46, 0.02, 39.75], [5.92, 1.73, 39.7], [7.55, 11.32, 39.08], [10.07, 9.6, 39.05], [0.62, 13.22, 38.13], [6.11, 13.83, 38.11], [2.73, 12.45, 37.9], [9.35, 0.56, 37.81], [9.44, 11.46, 37.7], [4.84, 12.05, 37.54], [8.08, 13.34, 37.05], [4.94, 1.32, 36.78], [3.25, 5.98, 53.94], [6.44, 3.74, 53.94], [6.49, 7.19, 53.52], [4.43, 11.47, 53.3], [7.63, 5.36, 53.06], [4.38, 7.64, 53.06], [4.36, 4.18, 52.96], [2.33, 8.51, 52.86], [4.88, 9.55, 51.91], [2.46, 11.26, 51.91], [4.21, 6.65, 51.18], [6.75, 4.86, 51.18], [7.35, 8.38, 50.5], [2.77, 9.13, 50.42], [9.48, 7.81, 50.09], [6.09, 10.2, 50.1], [6.05, 6.56, 49.72], [1.42, 7.24, 49.77], [4.58, 9.09, 48.88], [2.11, 10.81, 48.89], [3.82, 6.01, 48.2], [6.29, 4.29, 48.2], [6.55, 7.27, 47.39], [4.34, 11.35, 47.33], [7.8, 5.43, 47.01], [4.39, 7.83, 47.01], [4.45, 4.31, 46.7], [2.24, 8.39, 46.64], [4.98, 9.64, 45.83], [2.51, 11.37, 45.83], [4.21, 6.57, 45.15], [6.68, 4.85, 45.14], [7.35, 8.39, 44.33], [2.74, 9.1, 44.27], [9.51, 7.83, 43.96], [6.1, 10.23, 43.96], [6.05, 6.56, 43.64], [1.44, 7.27, 43.58], [4.58, 9.09, 42.77], [2.11, 10.81, 42.77], [3.82, 6.01, 42.09], [6.29, 4.29, 42.09], [6.55, 7.25, 41.2], [4.36, 11.34, 41.24], [7.8, 5.42, 40.89], [4.41, 7.8, 40.92], [4.41, 4.32, 40.6], [2.27, 8.39, 40.56], [5.07, 9.62, 39.76], [2.52, 11.37, 39.73], [4.13, 6.54, 39.02], [6.57, 4.78, 39.09], [7.51, 8.62, 38.05], [2.78, 8.82, 38.19], [9.55, 7.7, 37.84], [5.95, 10.2, 37.87], [6.19, 6.72, 37.65], [1.42, 7.13, 37.57], [4.76, 8.6, 37.04], [1.72, 10.63, 36.9], [10.06, 1.18, 53.94], [3.03, 13.33, 53.94], [3.08, 2.39, 53.52], [1.02, 6.67, 53.3], [4.22, 0.56, 53.06], [0.98, 2.84, 53.06], [0.95, 13.76, 52.96], [9.14, 3.71, 52.86], [1.48, 4.75, 51.91], [9.27, 6.46, 51.91], [0.8, 1.85, 51.18], [3.34, 0.07, 51.18], [3.94, 3.59, 50.5], [9.58, 4.33, 50.42], [6.08, 3.02, 50.09], [2.69, 5.4, 50.1], [2.65, 1.77, 49.72], [8.23, 2.44, 49.77], [1.17, 4.3, 48.88], [8.93, 6.02, 48.89], [0.42, 1.22, 48.2], [2.88, 13.88, 48.2], [3.14, 2.48, 47.39], [0.94, 6.56, 47.33], [4.4, 0.64, 47.01], [0.99, 3.04, 47.01], [1.04, 13.9, 46.7], [9.06, 3.6, 46.64], [1.57, 4.85, 45.83], [9.32, 6.57, 45.83], [0.8, 1.78, 45.15], [3.27, 0.06, 45.14], [3.95, 3.6, 44.33], [9.56, 4.31, 44.27], [6.1, 3.04, 43.96], [2.69, 5.43, 43.96], [2.64, 1.77, 43.64], [8.26, 2.48, 43.58], [1.17, 4.3, 42.77], [8.93, 6.02, 42.77], [0.42, 1.22, 42.09], [2.88, 13.88, 42.09], [3.1, 2.42, 41.24], [0.93, 6.56, 41.21], [4.38, 0.61, 40.89], [0.97, 3.03, 40.89], [1.03, 13.92, 40.55], [9.06, 3.61, 40.49], [1.65, 4.85, 39.77], [9.26, 6.74, 39.78], [0.71, 1.63, 39.1], [3.24, 14.32, 39.01], [3.9, 3.53, 38.37], [9.46, 4.21, 38.03], [6.08, 2.99, 37.93], [2.61, 5.3, 37.81], [2.56, 1.85, 37.67], [8.15, 2.37, 37.55], [1.27, 3.74, 37.06], [8.45, 6.03, 37.05]], "largest_force_eV_per_A": 0.032}, "notes_on_the_results": {"warnings": ["The slab of Ga₇Te₁₀ carries a field, by which its levels are put 0.19 eV lower at the interface than in its middle. The values are less sure for that.", "Alone, the slab of Ga₇Te₁₀ has states deep in its gap, as a face that isn't fully reconstructed does. Its bare levels, the dipole and the work may therefore be far from a real surface's, and so may the line-up where the crystals hardly bond.", "The joined cell has next to no gap in r²SCAN, so the offsets depend on how the states there are filled.", "The joined cell has rearranged, moving an atom of Ga in Ga₇Te₁₀ by 2.2 Å, and another search could end elsewhere."]}, "run_times": ["structure search with the learned potential PET-MAD and D3 (316 atoms): 586 s on 16 vCPUs (Intel Xeon).", "r²SCAN+rVV10 potentials and edges of a bulk crystal in our DFT code, 2 runs (20 to 34 atoms): 8 to 32 s each on 16 vCPUs (AMD EPYC, Intel Xeon).", "HSE06 band edges of a bulk crystal in our DFT code, 2 runs (20 to 34 atoms): 29 to 57 s each on 60 vCPUs (AMD EPYC).", "r²SCAN+rVV10 relaxation of a slab in our DFT code (316 atoms): 3,118 s on 60 vCPUs (AMD EPYC).", "r²SCAN+rVV10 single point of a slab in our DFT code (316 atoms): 520 s on 60 vCPUs (Intel Xeon).", "r²SCAN+rVV10 relaxation of a slab in our DFT code, 2 runs (136 to 180 atoms): 141 to 804 s each on 16 vCPUs (AMD EPYC, Intel Xeon).", "r²SCAN+rVV10 single point of a slab in our DFT code, 2 runs (136 to 180 atoms): 55 to 380 s each on 16 vCPUs (AMD EPYC)."]}